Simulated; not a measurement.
{"material": "I4/mmm Ba₄As₂O(101) on I4/mmm Ba₂ZnN₂(101)", "family": "junctions of semiconductors and insulators", "design": {"substrate": "Ba2ZnN2", "film": "Ba4As2O", "fit": 1}, "method": "One abrupt interface between two stoichiometric slabs in vacuum, at 0 K, with the film strained to the substrate. Indices are on the axes of each space group's standard setting. Each crystal was relaxed beforehand in r²SCAN+rVV10 in VASP. The learned potential PET-MAD ranked its faces and endings, and with D3 chose the arrangement, and but for magnetic metals and some other magnets set the film's thinning and inner displacements and each slab's far face, which DFT holds as they are. r²SCAN+rVV10 in our DFT code (PAW, 480 eV, dipole correction) relaxed up to 6 Å on each side of the interface, and the same atoms of each slab alone, for up to three pairs of endings. The values are those of the pair with the highest work of separation less the cost of its two cuts, which is the potential's less what the bare slabs gain in DFT. Band edges are those of the unstrained bulk crystals in HSE06, plus any spin–orbit shift from r²SCAN in VASP, lined up by the atoms' potentials in each slab's middle, and followed to the interface along any field there.", "check_against_measurements": {"summary": "The valence offsets were compared with published measurements on 103 pairs, whatever face was measured, and the conduction offsets on 40, many of them derived from measured gaps. They were 0.91 and 0.93 eV off (root mean square). Half of the valence offsets were within 0.38 eV, but 19 missed by over 1 eV, and the worst by 3.9 eV. Sorted afterwards, those with a face that is said to be made neutral by a partly filled plane, or with a warning of a field, did no better than predicting no change, and those with a gap of over 6 eV were about 1.2 eV off. The work and the dipole are unchecked. About a fifth of the library was added after this comparison: most of its magnets, ordered alloys and semimetals, every crystal of over 24 atoms, and those with Pr, Nd or a noble gas.", "properties": {"valence offset": {"bar": "missed, with a mean error in a change of 0.92 eV, against a bar of 0.35 and 1.76 for predicting no change", "least_change_taken_as_resolved": "0.95 eV"}, "conduction offset": {"bar": "missed, with a mean error in a change of 0.70 eV, against a bar of 0.35 and 1.42 for predicting no change", "least_change_taken_as_resolved": "0.95 eV"}}}, "known_limit": "Our DFT code often warns that a k-mesh, which is shifted off Γ, lacks the crystal's symmetry. For 107 bulk crystals with that warning, the HSE06 gaps were within 0.1 eV of VASP's. Its effect on the slabs is untested.", "warnings": ["Nothing tests how far the two crystals would react in time, or whether this interface could be grown. Other faces, endings or oxygen contents can give very different values."], "caution": "Some of these results are doubtful; see the notes after them.", "substrate": {"formula": "Ba2ZnN2", "space_group": "I4/mmm", "lattice_lengths_A": [4.146, 4.146, 12.914], "face": "(101)", "cells_in_the_ending": 1, "outer_planes_before_relaxing": "Ba, N at 0.8 Å, Zn at 1.4 Å, N at 1.9 Å", "on_the_relaxed_bare_face": "each element's outermost atom lies at a depth of 0.0 Å for Ba, 1.1 Å for N and 1.2 Å for Zn", "hse06_gap_eV": 1.18, "r2scan_rvv10_gap_without_spin_orbit_coupling_eV": 0.67, "spin_orbit_coupling_included": true, "bare_ionisation_energy_eV": 1.94, "bare_electron_affinity_eV": 0.75}, "film": {"formula": "Ba4As2O", "space_group": "I4/mmm", "lattice_lengths_A": [5.136, 5.136, 17.242], "face": "(101)", "cells_in_the_ending": 1, "outer_planes_before_relaxing": "Ba, As at 0.9 Å, Ba at 1.6 Å, As at 2.3 Å", "on_the_relaxed_bare_face": "each element's outermost atom lies at a depth of 0.0 Å for Ba, 0.8 Å for As and 3.3 Å for O", "note": "The lattice lengths are the unstrained crystal's, and the bare levels the strained film's.", "hse06_gap_eV": 1.13, "r2scan_rvv10_gap_without_spin_orbit_coupling_eV": 0.94, "spin_orbit_coupling_included": true, "bare_ionisation_energy_eV": 2.75, "bare_electron_affinity_eV": 1.62}, "fit": "3 cells of Ba₄As₂O(101) on 5 of Ba₂ZnN₂(101), with [1-1-1] along [1-3-1], in 140.6 Å² and 255 atoms; the film is strained by +3.2% and −1.8% in the plane and +0.1% along its normal", "values": {"valence_offset_eV": 0.59, "conduction_offset_eV": 0.54, "work_of_separation_J_per_m2": 0.91, "shortest_distance_across_A": 2.65, "interface_dipole_eV": 1.4, "alignment": "staggered (type II), with the lower conduction edge in Ba₂ZnN₂ and the higher valence edge in Ba₄As₂O"}, "standard_errors": {}, "definitions": {"valence_offset_eV": "The film's valence edge less the substrate's.", "conduction_offset_eV": "The film's conduction edge less the substrate's.", "work_of_separation_J_per_m2": "The energy to part the interface into two relaxed slabs, with the film still strained.", "shortest_distance_across_A": "The shortest distance between an atom of the substrate and one of the film.", "interface_dipole_eV": "How far joining raises the film's levels against the substrate's, from where a common vacuum level puts them."}, "search": ["the learned potential PET-MAD, with D3's dispersion, relaxed 32 placings of 2 pairs of endings, and has a work of separation of 0.86 J/m² for this one", "Ba₂ZnN₂ ends, before relaxing and in one cell of its face, in Ba, N at 0.8 Å, Zn at 1.4 Å, N at 1.9 Å", "Ba₄As₂O ends, before relaxing and in one cell of its face, in Ba, As at 0.9 Å, Ba at 1.6 Å, As at 2.3 Å"], "other_endings": ["in the same DFT with Ba₄As₂O ending in BaO, Ba at 0.9 Å, As at 1.8 Å, Ba at 2.5 Å, which ranks 0.17 J/m² behind: valence offset +0.80 eV, conduction offset +0.74 eV, dipole +1.20 eV and work of separation 0.73 J/m², with a bare ionisation energy of 2.34 eV for Ba₄As₂O and O–Ba nearest across (its joined cell's furthest atom, of O, moved 1.95 Å; less sure, for a field in a slab, a rearranged joined cell and the start of a reaction or of mixing)"], "bonding": "shortest distance across 2.65 Å (Ba–N, the film's atom first); contacts within 1.17 times their covalent radii and 0.7 Å of both atoms' shortest: Ba–N 6.4 per nm² at 2.65–3.31 Å, Ba–Zn 2.1 per nm² at 3.16–3.59 Å, As–Ba 5.7 per nm² at 3.18–3.79 Å, Ba–Ba 1.4 per nm² at 3.65–3.81 Å", "structure": {"cell_A": [[-6.219, -6.782, 0.0], [8.292, -13.563, 0.0], [0.0, 0.0, 60.48]], "symbols": "Ba N Zn N Ba Ba N Zn N Ba Ba N Zn N Ba Ba N Zn N Ba Ba N Zn N Ba Ba N Zn N Ba Ba N Zn N Ba Ba N Zn N Ba Ba N Zn N Ba Ba N Zn N Ba Ba N Zn N Ba Ba N Zn N Ba Ba N Zn N Ba Ba N Zn N Ba Ba N Zn N Ba Ba N Zn N Ba Ba N Zn N Ba Ba N Zn N Ba Ba N Zn N Ba Ba N Zn N Ba Ba N Zn N Ba Ba N Zn N Ba Ba N Zn N Ba Ba N Zn N Ba Ba N Zn N Ba Ba N Zn N Ba Ba N Zn N Ba Ba N Zn N Ba Ba N Zn N Ba Ba N Zn N Ba Ba O Ba As Ba As Ba Ba O Ba As Ba As Ba Ba O Ba As Ba As Ba Ba O Ba As Ba As Ba Ba O Ba As Ba As Ba Ba O Ba As Ba As Ba Ba O Ba As Ba As Ba Ba O Ba As Ba As Ba Ba O Ba As Ba As Ba Ba O Ba As Ba As Ba Ba O Ba As Ba As Ba Ba O Ba As Ba As Ba Ba O Ba As Ba As Ba Ba O Ba As Ba As Ba Ba O Ba As Ba As Ba", "substrate_atoms": 150, "positions_from_the_learned_potential_A": [[0.0, -11.08, 6.73], [0.0, -8.85, 7.89], [0.0, -7.05, 7.91], [2.07, -12.0, 8.2], [2.07, -9.57, 9.42], [-0.0, -12.62, 10.56], [-0.0, -10.27, 11.49], [-0.0, -8.49, 11.94], [2.07, -13.54, 12.5], [2.07, -11.04, 13.3], [2.07, -7.22, 14.53], [-0.0, -11.5, 15.33], [0.0, -9.76, 15.89], [0.0, -8.02, 16.44], [2.07, -12.31, 17.25], [2.07, -8.49, 18.47], [-0.0, -12.77, 19.28], [0.0, -11.03, 19.83], [-0.0, -9.29, 20.39], [0.0, -6.79, 21.19], [2.07, -9.75, 22.42], [2.07, -7.25, 23.22], [0.0, -12.3, 23.78], [0.02, -10.56, 24.33], [0.04, -8.07, 25.03], [2.16, -10.9, 26.4], [2.0, -8.35, 27.15], [0.13, -13.6, 27.74], [0.32, -11.84, 28.15], [0.0, -8.63, 28.89], [-2.07, -4.29, 6.73], [6.22, -15.63, 7.89], [6.22, -13.83, 7.91], [-0.0, -5.22, 8.2], [-0.0, -2.78, 9.42], [-2.07, -5.84, 10.56], [-2.08, -3.48, 11.49], [6.22, -15.28, 11.94], [0.0, -6.76, 12.5], [0.0, -4.26, 13.3], [-0.0, -0.44, 14.53], [-2.07, -4.72, 15.33], [-2.07, -2.98, 15.89], [6.22, -14.81, 16.44], [0.0, -5.52, 17.25], [-0.0, -1.7, 18.47], [-2.07, -5.98, 19.28], [-2.07, -4.25, 19.83], [-2.07, -2.51, 20.39], [6.22, -13.57, 21.19], [-0.0, -2.97, 22.42], [-0.0, -0.47, 23.22], [-2.07, -5.51, 23.78], [-2.01, -3.77, 24.35], [6.18, -14.83, 25.11], [-0.18, -4.31, 26.25], [-0.05, -1.86, 27.36], [-2.28, -6.95, 27.45], [-2.38, -5.2, 27.76], [-2.13, -2.78, 28.86], [4.15, -11.08, 6.73], [4.15, -8.85, 7.89], [4.15, -7.05, 7.91], [6.22, -12.0, 8.2], [-0.0, -16.35, 9.42], [4.15, -12.62, 10.56], [4.14, -10.27, 11.49], [4.15, -8.49, 11.94], [6.22, -13.54, 12.5], [6.22, -11.04, 13.3], [-0.0, -14.0, 14.53], [4.15, -11.5, 15.33], [4.15, -9.76, 15.89], [4.15, -8.02, 16.44], [6.22, -12.31, 17.25], [-0.0, -15.27, 18.47], [4.15, -12.77, 19.28], [4.15, -11.03, 19.83], [4.15, -9.29, 20.39], [4.15, -6.79, 21.19], [-0.0, -16.53, 22.42], [-0.0, -14.03, 23.22], [4.15, -12.3, 23.78], [4.17, -10.56, 24.34], [4.18, -8.07, 25.08], [6.24, -11.01, 26.4], [0.02, -15.38, 27.33], [4.27, -13.54, 27.81], [4.27, -11.74, 28.3], [4.2, -9.05, 29.13], [2.07, -4.29, 6.73], [-4.14, -8.85, 7.89], [-4.15, -7.05, 7.91], [-2.07, -12.0, 8.2], [-2.07, -9.57, 9.42], [2.07, -5.84, 10.56], [2.07, -3.48, 11.49], [-4.15, -8.49, 11.94], [-2.07, -13.54, 12.5], [-2.07, -11.04, 13.3], [-2.07, -7.22, 14.53], [2.07, -4.72, 15.33], [-4.15, -9.76, 15.89], [-4.15, -8.02, 16.44], [-2.07, -12.31, 17.25], [-2.07, -8.49, 18.47], [2.07, -5.98, 19.28], [2.07, -4.25, 19.83], [-4.15, -9.29, 20.39], [-4.15, -6.79, 21.19], [-2.07, -9.75, 22.42], [-2.07, -7.25, 23.22], [2.07, -5.51, 23.78], [2.05, -3.81, 24.42], [-4.19, -8.14, 25.12], [-1.89, -11.12, 26.36], [-2.19, -8.76, 27.28], [2.39, -6.72, 27.86], [2.91, -5.32, 28.84], [-4.17, -9.73, 28.93], [2.07, -17.86, 6.73], [2.07, -15.63, 7.89], [2.07, -13.83, 7.91], [-4.15, -5.22, 8.2], [4.15, -16.35, 9.42], [2.07, -19.4, 10.56], [2.07, -17.05, 11.49], [2.07, -15.28, 11.94], [-4.15, -6.76, 12.5], [4.15, -17.82, 13.3], [4.15, -14.0, 14.53], [2.07, -18.28, 15.33], [2.07, -16.54, 15.89], [2.07, -14.81, 16.44], [-4.15, -5.52, 17.25], [4.15, -15.27, 18.47], [2.07, -19.55, 19.28], [2.07, -17.81, 19.83], [2.07, -16.07, 20.39], [2.07, -13.57, 21.19], [4.15, -16.53, 22.42], [4.15, -14.03, 23.22], [2.07, -19.08, 23.78], [2.05, -17.33, 24.29], [2.08, -14.83, 25.15], [3.96, -17.8, 26.32], [4.1, -15.29, 27.25], [-0.04, -0.09, 27.87], [2.05, -18.68, 28.39], [2.28, -16.09, 29.29], [-4.16, -7.11, 53.75], [2.2, -18.73, 53.59], [0.97, -4.09, 52.54], [-1.82, -5.69, 51.79], [3.46, -17.98, 51.49], [0.58, -1.21, 50.77], [-2.06, -2.8, 49.65], [-3.17, -6.52, 48.89], [3.75, -17.82, 48.89], [7.52, -12.52, 48.04], [-0.66, -5.0, 47.08], [4.36, -17.46, 46.43], [-4.42, -7.31, 45.79], [-0.86, -2.05, 44.82], [-1.93, -5.78, 43.97], [4.98, -17.08, 43.97], [2.54, -18.57, 43.11], [0.57, -4.26, 42.15], [-2.69, -3.16, 41.51], [-3.19, -6.57, 40.86], [0.37, -1.31, 39.9], [-0.69, -5.05, 39.04], [-2.07, -2.78, 39.04], [3.78, -17.83, 38.19], [7.34, -12.57, 37.23], [-1.45, -2.42, 36.58], [-1.95, -5.83, 35.94], [-4.73, -7.27, 35.04], [0.6, -4.31, 34.22], [-0.7, -1.98, 34.15], [4.97, -17.1, 33.42], [2.43, -18.83, 32.56], [-0.21, -1.77, 31.78], [-0.94, -5.03, 31.39], [-3.69, -6.03, 30.19], [-1.4, -11.63, 53.75], [-3.33, -9.69, 53.59], [3.73, -8.61, 52.54], [0.95, -10.21, 51.79], [-2.06, -8.94, 51.49], [3.35, -5.73, 50.77], [0.7, -7.32, 49.65], [-0.4, -11.04, 48.89], [-1.78, -8.77, 48.89], [1.99, -3.48, 48.04], [2.1, -9.52, 47.08], [-1.16, -8.41, 46.43], [-1.66, -11.83, 45.79], [1.9, -6.57, 44.82], [0.84, -10.3, 43.97], [-0.54, -8.04, 43.97], [-2.99, -9.52, 43.11], [3.34, -8.78, 42.15], [0.07, -7.68, 41.51], [-0.42, -11.09, 40.86], [3.14, -5.83, 39.9], [2.08, -9.57, 39.04], [0.7, -7.3, 39.04], [-1.75, -8.79, 38.19], [1.81, -3.52, 37.23], [1.31, -6.94, 36.58], [0.82, -10.35, 35.94], [-1.94, -11.96, 35.05], [3.53, -8.82, 33.78], [2.17, -6.42, 34.09], [-0.74, -8.12, 33.39], [-3.28, -9.53, 32.13], [2.0, -6.11, 31.41], [1.54, -9.67, 31.46], [-1.11, -11.72, 30.37], [1.36, -16.15, 53.75], [-0.57, -14.21, 53.59], [6.5, -13.13, 52.54], [3.71, -14.73, 51.79], [0.7, -13.46, 51.49], [6.11, -10.26, 50.77], [3.46, -11.84, 49.65], [2.36, -15.56, 48.89], [0.98, -13.3, 48.89], [4.76, -8.0, 48.04], [4.86, -14.04, 47.08], [1.6, -12.94, 46.43], [1.1, -16.35, 45.79], [4.66, -11.09, 44.82], [3.6, -14.83, 43.97], [2.22, -12.56, 43.97], [-0.22, -14.05, 43.11], [6.1, -13.3, 42.15], [2.84, -12.2, 41.51], [2.34, -15.61, 40.86], [5.9, -10.35, 39.9], [4.84, -14.09, 39.04], [3.46, -11.82, 39.04], [1.02, -13.31, 38.19], [4.58, -8.04, 37.23], [4.08, -11.46, 36.58], [3.58, -14.88, 35.94], [0.97, -16.51, 34.53], [5.94, -13.31, 34.04], [4.51, -11.2, 34.12], [2.2, -12.49, 33.6], [-0.17, -14.49, 31.82], [6.27, -11.94, 30.26], [4.7, -14.6, 31.24], [2.31, -12.39, 30.0]], "relaxed_positions_A": [[0.0, -11.08, 6.73], [0.0, -8.85, 7.89], [0.0, -7.05, 7.91], [2.07, -12.0, 8.2], [2.07, -9.57, 9.42], [-0.0, -12.62, 10.56], [-0.0, -10.27, 11.49], [0.0, -8.49, 11.94], [2.07, -13.54, 12.5], [2.07, -11.04, 13.3], [2.07, -7.22, 14.53], [0.0, -11.5, 15.33], [0.0, -9.76, 15.89], [0.0, -8.02, 16.44], [2.07, -12.31, 17.25], [2.07, -8.49, 18.47], [0.0, -12.77, 19.28], [0.0, -11.03, 19.83], [0.0, -9.29, 20.39], [0.0, -6.79, 21.19], [2.07, -9.75, 22.42], [2.07, -7.25, 23.22], [0.0, -12.3, 23.78], [0.02, -10.55, 24.31], [0.04, -8.06, 25.07], [2.13, -10.84, 26.47], [1.93, -8.26, 27.14], [0.14, -13.71, 27.7], [0.4, -11.97, 28.08], [-0.1, -8.24, 29.08], [-2.07, -4.29, 6.73], [6.22, -15.63, 7.89], [6.22, -13.83, 7.91], [-0.0, -5.22, 8.2], [-0.0, -2.78, 9.42], [-2.07, -5.84, 10.56], [-2.08, -3.48, 11.49], [6.22, -15.28, 11.94], [0.0, -6.76, 12.5], [0.0, -4.26, 13.3], [0.0, -0.44, 14.53], [-2.07, -4.72, 15.33], [-2.07, -2.98, 15.89], [6.22, -14.81, 16.44], [0.0, -5.52, 17.25], [0.0, -1.7, 18.47], [-2.07, -5.98, 19.28], [-2.07, -4.25, 19.83], [-2.07, -2.51, 20.39], [6.22, -13.57, 21.19], [0.0, -2.97, 22.42], [0.0, -0.47, 23.22], [-2.07, -5.51, 23.78], [-2.0, -3.77, 24.32], [6.17, -14.83, 25.13], [-0.18, -4.31, 26.27], [-0.07, -1.85, 27.33], [-2.33, -6.93, 27.41], [-2.39, -5.19, 27.75], [-2.16, -2.78, 28.86], [4.15, -11.08, 6.73], [4.15, -8.85, 7.89], [4.15, -7.05, 7.91], [6.22, -12.0, 8.2], [-0.0, -16.35, 9.42], [4.15, -12.62, 10.56], [4.14, -10.27, 11.49], [4.15, -8.49, 11.94], [6.22, -13.54, 12.5], [6.22, -11.04, 13.3], [0.0, -14.0, 14.53], [4.15, -11.5, 15.33], [4.15, -9.76, 15.89], [4.15, -8.02, 16.44], [6.22, -12.31, 17.25], [0.0, -15.27, 18.47], [4.15, -12.77, 19.28], [4.15, -11.03, 19.83], [4.15, -9.29, 20.39], [4.15, -6.79, 21.19], [0.0, -16.53, 22.42], [0.0, -14.03, 23.22], [4.15, -12.3, 23.78], [4.15, -10.56, 24.31], [4.18, -8.07, 25.11], [6.22, -11.06, 26.4], [-0.03, -15.47, 27.26], [4.27, -13.56, 27.8], [4.26, -11.76, 28.27], [4.18, -9.02, 29.13], [2.07, -4.29, 6.73], [-4.14, -8.85, 7.89], [-4.15, -7.05, 7.91], [-2.07, -12.0, 8.2], [-2.07, -9.57, 9.42], [2.07, -5.84, 10.56], [2.07, -3.48, 11.49], [-4.15, -8.49, 11.94], [-2.07, -13.54, 12.5], [-2.07, -11.04, 13.3], [-2.07, -7.22, 14.53], [2.07, -4.72, 15.33], [-4.15, -9.76, 15.89], [-4.15, -8.02, 16.44], [-2.07, -12.31, 17.25], [-2.07, -8.49, 18.47], [2.07, -5.98, 19.28], [2.07, -4.25, 19.83], [-4.15, -9.29, 20.39], [-4.15, -6.79, 21.19], [-2.07, -9.75, 22.42], [-2.07, -7.25, 23.22], [2.07, -5.51, 23.78], [2.04, -3.81, 24.41], [-4.21, -8.12, 25.13], [-1.84, -11.11, 26.4], [-2.16, -8.73, 27.31], [2.39, -6.65, 27.83], [3.0, -5.3, 28.82], [-4.19, -9.75, 28.93], [2.07, -17.86, 6.73], [2.07, -15.63, 7.89], [2.07, -13.83, 7.91], [-4.15, -5.22, 8.2], [4.15, -16.35, 9.42], [2.07, -19.4, 10.56], [2.07, -17.05, 11.49], [2.07, -15.28, 11.94], [-4.15, -6.76, 12.5], [4.15, -17.82, 13.3], [4.15, -14.0, 14.53], [2.07, -18.28, 15.33], [2.07, -16.54, 15.89], [2.07, -14.81, 16.44], [-4.15, -5.52, 17.25], [4.15, -15.27, 18.47], [2.07, -19.55, 19.28], [2.07, -17.81, 19.83], [2.07, -16.07, 20.39], [2.07, -13.57, 21.19], [4.15, -16.53, 22.42], [4.15, -14.03, 23.22], [2.07, -19.08, 23.78], [2.06, -17.33, 24.26], [2.08, -14.81, 25.19], [3.91, -17.8, 26.35], [4.11, -15.31, 27.23], [-0.05, -0.1, 27.9], [2.03, -18.69, 28.41], [2.26, -16.11, 29.39], [-4.14, -7.1, 53.73], [2.22, -18.71, 53.56], [1.0, -4.07, 52.51], [-1.79, -5.68, 51.77], [3.49, -17.97, 51.47], [0.61, -1.2, 50.74], [-2.04, -2.79, 49.62], [-3.14, -6.5, 48.87], [3.77, -17.8, 48.87], [7.55, -12.51, 48.01], [-0.64, -4.98, 47.05], [4.39, -17.44, 46.41], [-4.4, -7.29, 45.76], [-0.84, -2.03, 44.8], [-1.9, -5.77, 43.94], [5.01, -17.06, 43.94], [2.57, -18.55, 43.09], [0.6, -4.24, 42.13], [-2.66, -3.14, 41.48], [-3.16, -6.55, 40.84], [0.4, -1.29, 39.87], [-0.66, -5.03, 39.02], [-2.04, -2.76, 39.02], [3.81, -17.81, 38.17], [7.37, -12.55, 37.21], [-1.42, -2.4, 36.56], [-1.92, -5.82, 35.91], [-4.73, -7.24, 35.04], [0.66, -4.27, 34.18], [-0.69, -1.98, 34.1], [5.02, -17.09, 33.44], [2.44, -18.78, 32.54], [-0.2, -1.72, 31.76], [-0.84, -5.07, 31.31], [-3.68, -6.07, 30.24], [-1.37, -11.62, 53.73], [-3.3, -9.67, 53.56], [3.76, -8.59, 52.51], [0.97, -10.2, 51.77], [-2.04, -8.93, 51.47], [3.38, -5.72, 50.74], [0.73, -7.31, 49.62], [-0.37, -11.03, 48.87], [-1.75, -8.76, 48.87], [2.02, -3.46, 48.01], [2.13, -9.5, 47.05], [-1.14, -8.4, 46.41], [-1.63, -11.81, 45.76], [1.93, -6.55, 44.8], [0.86, -10.29, 43.94], [-0.52, -8.02, 43.94], [-2.96, -9.51, 43.09], [3.37, -8.77, 42.13], [0.1, -7.66, 41.48], [-0.39, -11.08, 40.84], [3.17, -5.82, 39.87], [2.1, -9.55, 39.02], [0.72, -7.29, 39.02], [-1.72, -8.77, 38.17], [1.84, -3.51, 37.21], [1.34, -6.93, 36.56], [0.84, -10.34, 35.91], [-1.91, -11.98, 35.11], [3.55, -8.83, 33.77], [2.21, -6.4, 34.07], [-0.68, -8.09, 33.42], [-3.24, -9.43, 32.05], [2.15, -6.1, 31.45], [1.6, -9.66, 31.36], [-1.03, -11.65, 30.3], [1.39, -16.14, 53.73], [-0.54, -14.19, 53.56], [6.53, -13.11, 52.51], [3.74, -14.72, 51.77], [0.73, -13.45, 51.47], [6.14, -10.24, 50.74], [3.49, -11.83, 49.62], [2.39, -15.55, 48.87], [1.01, -13.28, 48.87], [4.78, -7.99, 48.01], [4.89, -14.02, 47.05], [1.63, -12.92, 46.41], [1.13, -16.33, 45.76], [4.69, -11.07, 44.8], [3.63, -14.81, 43.94], [2.25, -12.54, 43.94], [-0.2, -14.03, 43.09], [6.13, -13.29, 42.13], [2.87, -12.18, 41.48], [2.37, -15.6, 40.84], [5.93, -10.34, 39.87], [4.87, -14.07, 39.02], [3.49, -11.81, 39.02], [1.04, -13.29, 38.17], [4.6, -8.03, 37.21], [4.11, -11.45, 36.56], [3.61, -14.86, 35.91], [0.98, -16.52, 34.56], [5.97, -13.29, 34.03], [4.54, -11.19, 34.09], [2.22, -12.49, 33.59], [-0.16, -14.45, 31.78], [6.2, -11.91, 30.28], [4.71, -14.59, 31.23], [2.3, -12.42, 29.98]], "largest_force_eV_per_A": 0.084}, "notes_on_the_results": {"warnings": ["The slab of Ba₄As₂O carries a field, by which its levels are put 0.14 eV lower at the interface than in its middle. The values are less sure for that.", "The joined cell has rearranged, moving an atom of Ba in Ba₄As₂O by 3.2 Å, and another search could end elsewhere.", "The crystals have begun to react or mix, and the values include that. These atoms have lost at least half of their shortest bonds to their own crystal, and are bonded to the other: 1 Ba of Ba₄As₂O (from O to N)."]}, "run_times": ["structure search with the learned potential PET-MAD and D3 (255 atoms): 389 s on 16 vCPUs (Intel Xeon).", "r²SCAN+rVV10 potentials and edges of a bulk crystal in our DFT code, 2 runs (5 to 7 atoms): 5 to 6 s each on 16 vCPUs (AMD EPYC).", "HSE06 band edges of a bulk crystal in our DFT code, 2 runs (5 to 7 atoms): 9 to 10 s each on 16 vCPUs (AMD EPYC, Intel Xeon).", "r²SCAN+rVV10 relaxation of a slab in our DFT code, 2 runs (255 atoms): 1,919 to 3,704 s each on 60 vCPUs (AMD EPYC, Intel Xeon).", "r²SCAN+rVV10 single point of a slab in our DFT code, 2 runs (255 atoms): 3,299 to 3,720 s each on 60 vCPUs (Intel Xeon).", "r²SCAN+rVV10 relaxation of a slab in our DFT code, 3 runs (105 to 150 atoms): 166 to 236 s each on 16 vCPUs (Intel Xeon).", "r²SCAN+rVV10 single point of a slab in our DFT code, 3 runs (105 to 150 atoms): 185 to 326 s each on 16 vCPUs (Intel Xeon).", "r²SCAN+rVV10 relaxation of a slab in our DFT code, with no result as it stopped with an error, 4 runs: 483 to 1,436 s each on 16 vCPUs (Intel Xeon)."]}